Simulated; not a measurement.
{"material": "amorphous Ge₁₇Te₈₃", "family": "chalcogenide glasses", "design": {"Ge": 17, "As": 0, "Sb": 0, "Si": 0, "Ga": 0, "chalcogens": {"Te": 100}}, "nominal_atomic_percent": {"Ge": 17, "Te": 83.0}, "method": "One small cell of this glass, which a learned potential quenched from the melt. r²SCAN-D3 in the DFT code relaxed the atoms without spin, in a cell whose volume the potential had set, and HSE06 was run on the result. A gap lies between a cell's highest filled and lowest empty levels at Γ. The gap without tail states leaves about four orbitals per hundred atoms out of each band. The formation energy is from the elements' crystals, with no correction. The quench is many orders of magnitude faster than any real melt's, and the glass has no hydrogen or pores, so a deposited film may be denser or lighter. This composition may crystallise or unmix when it is really melted. In tests r²SCAN-D3 lowered the potential's resting cells by 20 to 75 meV/atom, so the potential's structures are approximate.", "check_against_measurements": "None of these values has been checked against measurements.", "atoms_in_the_cell": {"Ge": 14, "Te": 68}, "shows_crystalline_order": false, "formation_energy_ev_per_atom": 0.08, "r2scan_gap_ev": 0.563, "r2scan_gap_without_tail_states_ev": 0.927, "hse06_gap_ev": 0.878, "hse06_gap_without_tail_states_ev": 1.281, "relaxation": {"converged": true, "steps": 23, "energy_change_ev": -3.824, "largest_force_left_ev_per_angstrom": 0.04}, "structure_from_the_learned_potential": {"cubic_cell_side_angstrom": 14.351, "positions_angstrom": {"Ge": [[12.308, 10.86, 4.381], [0.462, 3.23, 2.676], [6.724, 9.826, 1.366], [5.399, 10.846, 4.882], [9.733, 5.744, 4.478], [7.842, 5.821, 1.211], [3.688, 11.802, 1.775], [11.007, 7.857, 2.129], [0.75, 8.949, 10.4], [9.473, 2.288, 6.509], [4.429, 0.005, 9.679], [5.988, 5.388, 10.439], [9.152, 8.59, 13.362], [1.285, 9.868, 14.118]], "Te": [[8.392, 5.441, 11.483], [9.06, 6.24, 7.037], [12.259, 6.306, 3.845], [9.531, 14.277, 7.553], [5.831, 13.337, 7.703], [0.33, 0.691, 3.319], [3.217, 6.37, 1.688], [5.168, 11.448, 13.933], [1.284, 12.207, 0.92], [2.023, 6.703, 11.049], [6.078, 3.486, 8.61], [3.516, 2.419, 9.169], [11.097, 12.601, 13.012], [8.541, 0.193, 0.855], [9.145, 3.573, 3.013], [12.961, 14.172, 11.273], [12.783, 2.022, 13.768], [1.293, 1.631, 13.241], [9.464, 8.931, 10.773], [4.484, 4.724, 12.456], [4.66, 13.92, 3.094], [13.294, 2.18, 7.65], [0.381, 11.012, 5.381], [3.577, 9.282, 13.036], [6.883, 9.878, 10.537], [9.144, 10.787, 0.409], [5.288, 7.763, 9.592], [3.697, 12.269, 6.321], [2.802, 7.919, 7.102], [12.249, 14.24, 2.223], [0.565, 8.033, 1.464], [6.995, 12.453, 3.531], [12.469, 10.054, 1.845], [7.408, 2.612, 4.969], [14.046, 13.868, 7.088], [6.691, 7.719, 13.864], [8.919, 10.851, 6.671], [9.5, 3.95, 8.545], [9.183, 12.599, 11.06], [8.532, 7.816, 3.176], [6.766, 9.116, 6.285], [2.481, 10.547, 9.216], [13.417, 5.766, 8.325], [14.287, 5.688, 12.517], [12.647, 4.021, 1.466], [2.53, 12.859, 10.743], [6.101, 1.649, 1.187], [10.974, 13.113, 4.422], [7.095, 3.671, 13.394], [9.528, 0.943, 10.139], [5.625, 5.141, 2.624], [0.698, 1.774, 10.405], [6.255, 0.234, 11.531], [13.136, 8.5, 8.738], [4.003, 9.499, 3.098], [3.383, 3.907, 5.435], [12.917, 12.375, 9.115], [12.264, 5.025, 10.73], [10.839, 6.73, 14.127], [11.753, 2.768, 5.343], [9.693, 2.2, 13.686], [0.814, 8.247, 5.19], [13.779, 10.082, 12.325], [4.303, 0.664, 13.434], [10.935, 9.142, 5.831], [2.394, 3.733, 0.97], [0.841, 4.703, 4.832], [4.662, 6.409, 5.58]]}}, "structure_relaxed_by_dft": {"cubic_cell_side_angstrom": 14.351, "positions_angstrom": {"Ge": [[12.161, 10.982, 4.546], [0.524, 3.256, 2.671], [6.618, 9.992, 1.677], [5.06, 11.369, 4.854], [9.916, 5.609, 4.505], [7.929, 5.764, 1.303], [3.213, 11.733, 1.597], [10.949, 8.009, 2.261], [1.162, 8.55, 9.973], [9.453, 2.224, 6.722], [4.878, 0.112, 9.682], [6.137, 5.369, 10.394], [9.0, 8.981, 13.559], [1.128, 9.306, 14.102]], "Te": [[8.464, 5.654, 11.543], [8.74, 6.148, 6.758], [12.354, 6.442, 3.836], [9.401, 0.008, 8.032], [6.187, 13.791, 7.469], [0.402, 0.617, 3.157], [2.996, 6.231, 1.758], [5.045, 11.225, 14.079], [0.797, 11.718, 0.721], [2.067, 6.049, 9.992], [5.971, 3.398, 8.589], [3.494, 2.338, 9.284], [11.883, 12.602, 12.928], [8.042, 0.71, 0.844], [9.445, 3.328, 3.212], [0.035, 12.625, 11.351], [12.631, 1.874, 14.067], [0.963, 0.997, 13.78], [9.177, 9.374, 10.93], [4.474, 5.173, 12.396], [3.711, 13.982, 2.766], [12.985, 2.259, 8.065], [0.338, 11.141, 5.198], [3.53, 9.022, 13.152], [6.471, 9.636, 10.437], [8.754, 11.222, 0.418], [5.956, 7.455, 8.834], [3.654, 12.763, 6.557], [3.013, 8.369, 6.708], [12.136, 0.016, 2.458], [0.403, 7.251, 1.161], [6.302, 13.102, 3.305], [12.125, 10.262, 2.05], [7.529, 2.465, 4.993], [0.179, 0.024, 7.645], [6.74, 7.835, 14.209], [8.765, 10.923, 6.951], [9.284, 4.112, 8.544], [9.793, 12.798, 11.268], [8.577, 7.679, 3.413], [6.501, 9.591, 6.095], [2.772, 10.3, 8.828], [13.093, 5.918, 8.105], [0.406, 5.024, 11.881], [12.577, 4.035, 1.603], [3.497, 12.568, 10.882], [5.567, 2.032, 0.822], [11.22, 13.366, 4.875], [6.904, 3.985, 13.359], [9.652, 1.271, 10.734], [5.716, 4.83, 2.663], [0.593, 1.098, 11.015], [6.609, 0.462, 11.588], [13.292, 8.642, 8.536], [3.641, 9.827, 3.304], [3.426, 4.16, 5.89], [13.205, 12.255, 8.831], [12.23, 5.049, 10.524], [10.998, 7.32, 14.094], [11.762, 2.728, 5.573], [9.585, 2.385, 13.53], [0.783, 8.393, 5.023], [13.948, 9.14, 11.983], [4.231, 0.239, 13.096], [10.862, 9.355, 6.132], [2.28, 3.767, 0.742], [0.875, 4.592, 4.934], [4.889, 6.298, 5.006]]}}, "run_times": ["a learned potential's quench at 0.5 K/ps in LAMMPS, 4 melts to a run, 4 runs (400 atoms): 4,110 to 4,309 s each on 4 vCPUs (Intel Xeon).", "a learned potential's quench of 6 small cells in LAMMPS (81 atoms): 181 s on 4 vCPUs (AMD EPYC).", "r²SCAN-D3 relaxation, 6 runs (78 to 82 atoms): 198 to 789 s each on 16 vCPUs (AMD EPYC, Intel Xeon).", "r²SCAN-D3 single point, 6 runs (78 to 82 atoms): 10 to 25 s each on 16 vCPUs (AMD EPYC, Intel Xeon).", "HSE06 single point, 6 runs (78 to 82 atoms): 28 to 60 s each on 16 vCPUs (AMD EPYC, Intel Xeon)."]}